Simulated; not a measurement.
{"material": "Pca2₁ CoAsS(010) on Cm InGa₃N₄(010) [wurtzite (11-20)]", "family": "junctions of semiconductors and insulators", "design": {"substrate": "InGa3N4", "film": "CoAsS", "fit": 1}, "method": "One abrupt interface between two stoichiometric slabs in vacuum, at 0 K, with the film strained to the substrate. Indices are on the axes of each space group's standard setting. Each crystal was relaxed beforehand in r²SCAN+rVV10 in VASP. The learned potential PET-MAD ranked its faces and endings, and with D3 chose the arrangement, and but for magnetic metals and some other magnets set the film's thinning and inner displacements and each slab's far face, which DFT holds as they are. r²SCAN+rVV10 in our DFT code (PAW, 480 eV, dipole correction) relaxed up to 6 Å on each side of the interface, and the same atoms of each slab alone, for up to three pairs of endings. The values are those of the pair with the highest work of separation less the cost of its two cuts, which is the potential's less what the bare slabs gain in DFT. Band edges are those of the unstrained bulk crystals in HSE06, plus any spin–orbit shift from r²SCAN in VASP, lined up by the atoms' potentials in each slab's middle, and followed to the interface along any field there.", "check_against_measurements": {"summary": "The valence offsets were compared with published measurements on 103 pairs, whatever face was measured, and the conduction offsets on 40, many of them derived from measured gaps. They were 0.91 and 0.93 eV off (root mean square). Half of the valence offsets were within 0.38 eV, but 19 missed by over 1 eV, and the worst by 3.9 eV. Sorted afterwards, those with a face that is said to be made neutral by a partly filled plane, or with a warning of a field, did no better than predicting no change, and those with a gap of over 6 eV were about 1.2 eV off. The work and the dipole are unchecked. About a fifth of the library was added after this comparison: most of its magnets, ordered alloys and semimetals, every crystal of over 24 atoms, and those with Pr, Nd or a noble gas.", "properties": {"valence offset": {"bar": "missed, with a mean error in a change of 0.92 eV, against a bar of 0.35 and 1.76 for predicting no change", "least_change_taken_as_resolved": "0.95 eV"}, "conduction offset": {"bar": "missed, with a mean error in a change of 0.70 eV, against a bar of 0.35 and 1.42 for predicting no change", "least_change_taken_as_resolved": "0.95 eV"}}}, "known_limit": "Our DFT code often warns that a k-mesh, which is shifted off Γ, lacks the crystal's symmetry. For 107 bulk crystals with that warning, the HSE06 gaps were within 0.1 eV of VASP's. Its effect on the slabs is untested.", "warnings": ["InGa₃N₄ is a small ordered cell, which stands for a crystal whose mixed atoms are usually disordered. Its gap and band edges may differ from a random one's by a few tenths of an eV.", "Nothing tests how far the two crystals would react in time, or whether this interface could be grown. Other faces, endings or oxygen contents can give very different values."], "substrate": {"formula": "InGa3N4", "space_group": "Cm", "lattice_lengths_A": [12.058, 3.263, 5.677], "face": "(010)", "cells_in_the_ending": 1, "outer_planes_before_relaxing": "InGa₃N₄, InGa₃N₄ at 1.6 Å", "on_the_relaxed_bare_face": "each element's outermost atom lies at a depth of 0.0 Å for N, 0.1 Å for In and 0.4 Å for Ga", "hse06_gap_eV": 2.19, "r2scan_rvv10_gap_without_spin_orbit_coupling_eV": 1.36, "spin_orbit_coupling_included": true, "bare_ionisation_energy_eV": 6.17, "bare_electron_affinity_eV": 3.99}, "film": {"formula": "CoAsS", "space_group": "Pca2_1", "lattice_lengths_A": [5.544, 5.55, 5.539], "face": "(010)", "cells_in_the_ending": 1, "outer_planes_before_relaxing": "S₂, Co₂ at 0.6 Å, As₂ at 1.3 Å, As₂ at 2.8 Å", "on_the_relaxed_bare_face": "each element's outermost atom lies at a depth of 0.0 Å for S, 0.7 Å for Co and 1.2 Å for As", "note": "The lattice lengths are the unstrained crystal's, and the bare levels the strained film's.", "hse06_gap_eV": 1.78, "r2scan_rvv10_gap_without_spin_orbit_coupling_eV": 1.12, "spin_orbit_coupling_included": true, "bare_ionisation_energy_eV": 6.09, "bare_electron_affinity_eV": 4.3}, "fit": "2 cells of CoAsS(010) on 1 of InGa₃N₄(010), with [100] along [001], in 60.5 Å² and 208 atoms; the film is strained by +2.4% and −3.7% in the plane and +0.5% along its normal", "values": {"valence_offset_eV": 0.4, "conduction_offset_eV": -0.0, "work_of_separation_J_per_m2": 2.09, "shortest_distance_across_A": 2.08, "interface_dipole_eV": 0.31, "alignment": "between types I and II, as the two conduction edges are nearly level"}, "standard_errors": {}, "definitions": {"valence_offset_eV": "The film's valence edge less the substrate's.", "conduction_offset_eV": "The film's conduction edge less the substrate's.", "work_of_separation_J_per_m2": "The energy to part the interface into two relaxed slabs, with the film still strained.", "shortest_distance_across_A": "The shortest distance between an atom of the substrate and one of the film.", "interface_dipole_eV": "How far joining raises the film's levels against the substrate's, from where a common vacuum level puts them."}, "search": ["the learned potential PET-MAD, with D3's dispersion, relaxed 32 placings, and has a work of separation of 2.14 J/m² for this one", "InGa₃N₄ ends, before relaxing and in one cell of its face, in InGa₃N₄, InGa₃N₄ at 1.6 Å", "CoAsS ends, before relaxing and in one cell of its face, in S₂, Co₂ at 0.6 Å, As₂ at 1.3 Å, As₂ at 2.8 Å", "InGa₃N₄'s indices are on its ordered cell's axes, and its (010) is the (11-20) face of its parent wurtzite"], "other_endings": [], "bonding": "shortest distance across 2.08 Å (Co–N, the film's atom first); contacts within 1.17 times their covalent radii and 0.7 Å of both atoms' shortest: Co–N 6.6 per nm² at 2.08–2.27 Å, S–Ga 5.0 per nm² at 2.35–2.37 Å, S–In 1.7 per nm² at 2.45 Å, As–In 1.7 per nm² at 3.02 Å", "structure": {"cell_A": [[5.677, 0.0, 0.0], [0.051, 10.665, 0.0], [0.0, 0.0, 57.6]], "symbols": "In Ga Ga Ga N N N N In Ga Ga Ga N N N N In Ga Ga Ga N N N N In Ga Ga Ga N N N N In Ga Ga Ga N N N N In Ga Ga Ga N N N N In Ga Ga Ga N N N N In Ga Ga Ga N N N N In Ga Ga Ga N N N N In Ga Ga Ga N N N N In Ga Ga Ga N N N N In Ga Ga Ga N N N N In Ga Ga Ga N N N N In Ga Ga Ga N N N N S S Co Co As As As As Co Co S S S S Co Co As As As As Co Co S S S S Co Co As As As As Co Co S S S S Co Co As As As As Co Co S S S S Co Co As As As As Co Co S S S S Co Co As As As As Co Co S S S S Co Co As As As As Co Co S S S S Co Co As As As As Co Co S S", "substrate_atoms": 112, "positions_from_the_learned_potential_A": [[2.76, 5.26, 7.11], [1.18, 2.55, 7.41], [2.64, 10.59, 7.38], [1.16, 7.87, 7.46], [2.9, 3.23, 7.17], [0.99, 0.77, 6.95], [2.8, 8.75, 7.29], [0.87, 6.09, 7.11], [5.63, 0.02, 8.63], [3.83, 8.04, 8.76], [5.7, 5.36, 8.69], [3.82, 2.66, 8.74], [5.69, 8.57, 8.82], [3.92, 6.1, 8.66], [0.02, 3.35, 8.76], [3.65, 0.7, 8.77], [2.88, 5.35, 10.35], [0.97, 2.7, 10.42], [2.79, 0.01, 10.41], [0.98, 7.96, 10.43], [2.87, 3.22, 10.4], [1.02, 0.77, 10.34], [2.85, 8.67, 10.42], [0.86, 6.0, 10.38], [0.0, 0.0, 12.02], [3.82, 8.04, 12.02], [5.67, 5.35, 12.02], [3.78, 2.62, 12.02], [0.04, 8.54, 12.02], [3.91, 6.12, 12.02], [5.66, 3.35, 12.02], [3.67, 0.67, 12.02], [2.87, 5.33, 13.65], [0.95, 2.71, 13.65], [2.81, 0.02, 13.65], [0.97, 7.96, 13.65], [2.86, 3.21, 13.65], [1.05, 0.78, 13.65], [2.85, 8.68, 13.65], [0.86, 6.0, 13.65], [0.0, 0.0, 15.28], [3.82, 8.04, 15.28], [5.67, 5.35, 15.28], [3.78, 2.62, 15.28], [0.04, 8.54, 15.28], [3.91, 6.12, 15.28], [5.66, 3.35, 15.28], [3.67, 0.67, 15.28], [2.87, 5.33, 16.91], [0.95, 2.71, 16.91], [2.81, 0.02, 16.91], [0.97, 7.96, 16.91], [2.86, 3.21, 16.91], [1.05, 0.78, 16.91], [2.85, 8.68, 16.91], [0.86, 6.0, 16.91], [0.0, 0.0, 18.54], [3.82, 8.04, 18.54], [5.67, 5.35, 18.54], [3.78, 2.62, 18.54], [0.04, 8.54, 18.54], [3.91, 6.12, 18.54], [5.66, 3.35, 18.54], [3.67, 0.67, 18.54], [2.87, 5.33, 20.17], [0.95, 2.71, 20.17], [2.81, 0.02, 20.17], [0.97, 7.96, 20.17], [2.86, 3.21, 20.17], [1.05, 0.78, 20.17], [2.85, 8.68, 20.17], [0.86, 6.0, 20.17], [0.0, 0.0, 21.81], [3.82, 8.04, 21.81], [5.67, 5.35, 21.81], [3.78, 2.62, 21.81], [0.04, 8.54, 21.81], [3.91, 6.12, 21.81], [5.66, 3.35, 21.81], [3.67, 0.67, 21.81], [2.87, 5.33, 23.44], [0.95, 2.71, 23.44], [2.81, 0.02, 23.44], [0.97, 7.96, 23.44], [2.86, 3.21, 23.44], [1.05, 0.78, 23.44], [2.85, 8.68, 23.44], [0.86, 6.0, 23.44], [0.05, 10.66, 25.05], [3.82, 8.03, 25.03], [5.66, 5.34, 25.04], [3.79, 2.62, 25.03], [5.72, 8.53, 25.08], [3.88, 6.1, 25.13], [5.66, 3.34, 25.07], [3.67, 0.66, 25.09], [2.85, 5.34, 26.82], [0.96, 2.71, 26.71], [2.82, 0.03, 26.75], [0.98, 7.96, 26.72], [2.84, 3.23, 26.62], [1.06, 0.79, 26.68], [2.85, 8.67, 26.64], [0.85, 6.01, 26.65], [5.67, 10.62, 28.22], [3.89, 7.97, 28.14], [5.61, 5.3, 28.18], [3.86, 2.63, 28.13], [5.7, 8.53, 28.35], [3.9, 6.08, 28.54], [5.64, 3.38, 28.33], [3.69, 0.74, 28.38], [5.46, 3.65, 50.65], [4.07, 0.98, 50.65], [0.39, 0.27, 49.95], [3.46, 2.93, 49.95], [1.21, 2.34, 49.43], [2.66, 5.01, 49.43], [5.49, 5.01, 47.88], [4.05, 2.35, 47.88], [0.56, 2.97, 47.17], [3.29, 0.3, 47.17], [1.19, 0.94, 46.56], [2.66, 3.61, 46.56], [5.51, 3.61, 45.13], [4.01, 0.94, 45.13], [0.46, 0.31, 44.51], [3.38, 2.97, 44.51], [1.2, 2.36, 43.78], [2.67, 5.03, 43.78], [5.51, 5.03, 42.34], [4.03, 2.37, 42.34], [0.54, 2.97, 41.61], [3.3, 0.31, 41.61], [1.17, 0.94, 40.99], [2.67, 3.61, 40.99], [5.51, 3.61, 39.55], [4.01, 0.94, 39.55], [0.46, 0.31, 38.93], [3.38, 2.97, 38.93], [1.2, 2.36, 38.2], [2.67, 5.03, 38.2], [5.51, 5.03, 36.76], [4.03, 2.37, 36.76], [0.54, 2.97, 36.03], [3.3, 0.31, 36.03], [1.17, 0.94, 35.41], [2.67, 3.61, 35.41], [5.51, 3.61, 33.99], [4.01, 0.94, 33.98], [0.46, 0.3, 33.37], [3.38, 2.97, 33.35], [1.19, 2.38, 32.64], [2.67, 5.04, 32.63], [5.49, 5.01, 31.2], [4.05, 2.35, 31.18], [0.54, 2.98, 30.44], [3.3, 0.3, 30.44], [1.24, 0.98, 30.02], [2.65, 3.63, 29.9], [5.49, 8.98, 50.65], [4.09, 6.31, 50.65], [0.41, 5.6, 49.95], [3.49, 8.27, 49.95], [1.23, 7.67, 49.43], [2.69, 10.34, 49.43], [5.52, 10.35, 47.88], [4.08, 7.68, 47.88], [0.58, 8.3, 47.17], [3.31, 5.63, 47.17], [1.21, 6.27, 46.56], [2.69, 8.94, 46.56], [5.54, 8.94, 45.13], [4.04, 6.27, 45.13], [0.49, 5.65, 44.51], [3.41, 8.3, 44.51], [1.22, 7.7, 43.78], [2.69, 10.37, 43.78], [5.53, 10.36, 42.34], [4.06, 7.7, 42.34], [0.57, 8.31, 41.61], [3.33, 5.64, 41.61], [1.2, 6.27, 40.99], [2.7, 8.94, 40.99], [5.54, 8.94, 39.55], [4.04, 6.27, 39.55], [0.49, 5.65, 38.93], [3.41, 8.3, 38.93], [1.22, 7.7, 38.2], [2.69, 10.37, 38.2], [5.53, 10.36, 36.76], [4.06, 7.7, 36.76], [0.57, 8.31, 36.03], [3.33, 5.64, 36.03], [1.2, 6.27, 35.41], [2.7, 8.94, 35.41], [5.54, 8.93, 33.98], [4.04, 6.27, 33.98], [0.48, 5.64, 33.36], [3.41, 8.31, 33.35], [1.22, 7.7, 32.62], [2.71, 10.37, 32.64], [5.53, 10.33, 31.22], [4.08, 7.67, 31.19], [0.57, 8.27, 30.42], [3.33, 5.64, 30.46], [1.23, 6.26, 29.91], [2.68, 8.95, 29.9]], "relaxed_positions_A": [[2.76, 5.26, 7.11], [1.18, 2.55, 7.41], [2.64, 10.59, 7.38], [1.16, 7.87, 7.46], [2.9, 3.23, 7.17], [0.99, 0.77, 6.95], [2.8, 8.75, 7.29], [0.87, 6.09, 7.11], [5.63, 0.02, 8.63], [3.83, 8.04, 8.76], [5.7, 5.36, 8.69], [3.82, 2.66, 8.74], [5.69, 8.57, 8.82], [3.92, 6.1, 8.66], [0.02, 3.35, 8.76], [3.65, 0.7, 8.77], [2.88, 5.35, 10.35], [0.97, 2.7, 10.42], [2.79, 0.01, 10.41], [0.98, 7.96, 10.43], [2.87, 3.22, 10.4], [1.02, 0.77, 10.34], [2.85, 8.67, 10.42], [0.86, 6.0, 10.38], [0.0, 0.0, 12.02], [3.82, 8.04, 12.02], [5.67, 5.35, 12.02], [3.78, 2.62, 12.02], [0.04, 8.54, 12.02], [3.91, 6.12, 12.02], [5.66, 3.35, 12.02], [3.67, 0.67, 12.02], [2.87, 5.33, 13.65], [0.95, 2.71, 13.65], [2.81, 0.02, 13.65], [0.97, 7.96, 13.65], [2.86, 3.21, 13.65], [1.05, 0.78, 13.65], [2.85, 8.68, 13.65], [0.86, 6.0, 13.65], [0.0, 0.0, 15.28], [3.82, 8.04, 15.28], [5.67, 5.35, 15.28], [3.78, 2.62, 15.28], [0.04, 8.54, 15.28], [3.91, 6.12, 15.28], [5.66, 3.35, 15.28], [3.67, 0.67, 15.28], [2.87, 5.33, 16.91], [0.95, 2.71, 16.91], [2.81, 0.02, 16.91], [0.97, 7.96, 16.91], [2.86, 3.21, 16.91], [1.05, 0.78, 16.91], [2.85, 8.68, 16.91], [0.86, 6.0, 16.91], [0.0, 0.0, 18.54], [3.82, 8.04, 18.54], [5.67, 5.35, 18.54], [3.78, 2.62, 18.54], [0.04, 8.54, 18.54], [3.91, 6.12, 18.54], [5.66, 3.35, 18.54], [3.67, 0.67, 18.54], [2.87, 5.33, 20.17], [0.95, 2.71, 20.17], [2.81, 0.02, 20.17], [0.97, 7.96, 20.17], [2.86, 3.21, 20.17], [1.05, 0.78, 20.17], [2.85, 8.68, 20.17], [0.86, 6.0, 20.17], [0.0, 0.0, 21.81], [3.82, 8.04, 21.81], [5.67, 5.35, 21.81], [3.78, 2.62, 21.81], [0.04, 8.54, 21.81], [3.91, 6.12, 21.81], [5.66, 3.35, 21.81], [3.67, 0.67, 21.81], [2.87, 5.33, 23.44], [0.95, 2.71, 23.44], [2.81, 0.02, 23.44], [0.97, 7.96, 23.44], [2.86, 3.21, 23.44], [1.05, 0.78, 23.44], [2.85, 8.68, 23.44], [0.86, 6.0, 23.44], [0.05, 10.66, 25.06], [3.82, 8.03, 25.04], [5.66, 5.35, 25.04], [3.79, 2.62, 25.03], [5.72, 8.54, 25.07], [3.88, 6.1, 25.13], [5.66, 3.34, 25.06], [3.67, 0.67, 25.08], [2.85, 5.35, 26.83], [0.96, 2.71, 26.71], [2.82, 0.03, 26.75], [0.97, 7.96, 26.72], [2.84, 3.24, 26.61], [1.07, 0.79, 26.67], [2.85, 8.68, 26.64], [0.85, 6.01, 26.64], [5.67, 10.63, 28.23], [3.89, 7.98, 28.15], [5.61, 5.31, 28.18], [3.86, 2.64, 28.12], [5.7, 8.55, 28.33], [3.91, 6.09, 28.53], [5.64, 3.38, 28.3], [3.69, 0.76, 28.36], [5.47, 3.63, 50.67], [4.08, 0.97, 50.67], [0.39, 0.25, 49.97], [3.47, 2.92, 49.97], [1.21, 2.32, 49.44], [2.67, 4.99, 49.44], [5.5, 5.0, 47.9], [4.06, 2.33, 47.9], [0.57, 2.95, 47.18], [3.3, 0.28, 47.19], [1.19, 0.93, 46.58], [2.67, 3.59, 46.58], [5.52, 3.59, 45.15], [4.02, 0.92, 45.15], [0.47, 0.3, 44.53], [3.39, 2.96, 44.52], [1.21, 2.35, 43.8], [2.68, 5.02, 43.79], [5.52, 5.02, 42.36], [4.04, 2.35, 42.36], [0.55, 2.96, 41.63], [3.31, 0.3, 41.63], [1.18, 0.92, 41.01], [2.68, 3.59, 41.01], [5.52, 3.59, 39.57], [4.02, 0.92, 39.57], [0.47, 0.3, 38.95], [3.39, 2.96, 38.95], [1.21, 2.35, 38.22], [2.68, 5.02, 38.22], [5.52, 5.02, 36.78], [4.04, 2.35, 36.78], [0.55, 2.96, 36.05], [3.31, 0.3, 36.05], [1.18, 0.92, 35.43], [2.68, 3.59, 35.43], [5.52, 3.6, 34.0], [4.02, 0.93, 34.0], [0.47, 0.29, 33.39], [3.38, 2.96, 33.38], [1.19, 2.36, 32.65], [2.68, 5.02, 32.65], [5.5, 5.0, 31.22], [4.06, 2.34, 31.21], [0.54, 2.97, 30.46], [3.31, 0.29, 30.47], [1.25, 0.97, 30.04], [2.66, 3.61, 29.92], [5.5, 8.97, 50.67], [4.1, 6.3, 50.67], [0.42, 5.59, 49.97], [3.49, 8.25, 49.97], [1.24, 7.66, 49.44], [2.7, 10.33, 49.44], [5.53, 10.33, 47.9], [4.08, 7.66, 47.9], [0.59, 8.28, 47.18], [3.32, 5.62, 47.19], [1.22, 6.26, 46.58], [2.7, 8.93, 46.58], [5.55, 8.92, 45.15], [4.05, 6.25, 45.15], [0.5, 5.63, 44.53], [3.41, 8.29, 44.52], [1.23, 7.68, 43.8], [2.7, 10.35, 43.79], [5.54, 10.35, 42.36], [4.07, 7.69, 42.36], [0.58, 8.29, 41.63], [3.34, 5.63, 41.63], [1.2, 6.26, 41.01], [2.71, 8.92, 41.01], [5.55, 8.92, 39.57], [4.05, 6.25, 39.57], [0.5, 5.63, 38.95], [3.41, 8.29, 38.95], [1.23, 7.68, 38.22], [2.7, 10.35, 38.22], [5.54, 10.35, 36.78], [4.07, 7.69, 36.78], [0.58, 8.29, 36.05], [3.34, 5.63, 36.05], [1.2, 6.26, 35.43], [2.71, 8.92, 35.43], [5.55, 8.92, 34.0], [4.04, 6.26, 34.0], [0.5, 5.63, 33.38], [3.42, 8.29, 33.38], [1.22, 7.68, 32.64], [2.72, 10.35, 32.65], [5.53, 10.32, 31.23], [4.08, 7.66, 31.22], [0.57, 8.26, 30.44], [3.34, 5.63, 30.48], [1.23, 6.25, 29.94], [2.69, 8.93, 29.93]], "largest_force_eV_per_A": 0.074}, "run_times": ["structure search with the learned potential PET-MAD and D3 (208 atoms): 672 s on 16 vCPUs (AMD EPYC).", "r²SCAN+rVV10 potentials and edges of a bulk crystal in our DFT code, 2 runs (8 to 12 atoms): 11 to 13 s each on 16 vCPUs (AMD EPYC, Intel Xeon).", "HSE06 band edges of a bulk crystal in our DFT code, 2 runs (8 to 12 atoms): 9 to 16 s each on 16 vCPUs (AMD EPYC, Intel Xeon).", "r²SCAN+rVV10 relaxation of a slab in our DFT code, 3 runs (96 to 208 atoms): 78 to 509 s each on 16 vCPUs (AMD EPYC).", "r²SCAN+rVV10 single point of a slab in our DFT code, 3 runs (96 to 208 atoms): 48 to 369 s each on 16 vCPUs (AMD EPYC, Intel Xeon)."]}